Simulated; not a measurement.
{"property": "segregation of a dopant, solute or vacancy to a planar fault", "host": "AlN", "host_structure": "zinc-blende", "fault": "intrinsic stacking fault on (1 1 1)", "guest": "Zr on a site of Al, at a charge of +1", "series": ["Guests on sites of Al at the intrinsic stacking fault on (1 1 1) in zinc-blende AlN"], "definition": "A segregation energy is that of the cell with the guest at a site, less that with it at the reference, 12.9 Å from the fault's middle. A negative one means that the fault binds the guest. The cell has a uniform background of opposite charge, and no free carriers. The record is for this charge alone, which needn't be the stable one. The fault is polar: in r²SCAN an electron's potential energy steps by +0.516 eV across it, as the height rises towards the cation face. So a positive guest lies 0.516 eV higher anywhere below the fault, until free carriers screen the step. Its energies are shifted to count from the crystal on the other side, with the repeated cell's own field taken out. Every method takes r²SCAN's step, so they agree more than they otherwise would. ", "method": "r²SCAN in VASP 6.6.1, with plane waves and PAW, in a fixed periodic cell of 264 sites, in which the faults lie 28 Å apart and the guest 10.7 Å from its images. The learned potential PET-MAD, which knows no charge, relaxed 24 starts, with the guest or its neighbours pushed off each site. r²SCAN relaxed every atom, from each ideal site, shaken and without symmetry. It took the PAW files N, Al and Zr_sv, and our own optimiser moved the atoms. Any Bader charges are critic2's, on VASP's grid, and any moments are within the PAW spheres. The plane waves had a cutoff of 500 eV, with Gaussian smearing of 0.01 eV, and energies are taken to zero width. The k-mesh was 2×2×1, shifted off Γ. Each final structure was run with and without spin, unless it had closed shells and a gap of over 0.4 eV, and the lower state kept. HSE06 and PBEsol repeated the main sites as single points on r²SCAN's structures, at 500 and 500 eV. The structures were scaled by 1.002 for PBEsol, which brings the pure host to that functional's own volume. HSE06 began from r²SCAN's spin, at the one k-point (¼, ¼, ¼) and with a coarser grid for the orbitals, and its energies add r²SCAN's change from those to its own mesh and grid. There is no spin–orbit coupling, and no vibration or temperature. Neighbours are listed out to 2.31 Å, or to 1.22 times the nearest one's distance if that is more. The clean fault's and the perfect crystal's values are from smaller cells, with their own meshes and cutoffs. VASP's warning BRMIX is harmless where it comes from starting a charged cell with neutral atoms' densities.", "known_errors": "No segregation energy has been checked against a measurement. Wider or longer cells moved ten guests' energies by 0.003 eV (3%) on average, and at most by 0.019. A search with about three times the starts, and harder shakes, changed one of 32 cases drawn at random by over 0.01 eV: an interstitial H, by 0.08. None of those guests had a lone pair. Any checks and tests that are quoted were made in another program, our DFT code, on like cells. On 33 cases in semiconductors, the two programs' segregation energies differed on average by 0.005 eV (2%) in r²SCAN and 0.004 (2%) in HSE06, and at most by 0.04 of 1.5 eV.", "segregation_energy_on_the_site_nearest_the_fault's_middle_eV": {"r2SCAN": 0.188, "HSE06": 0.185, "PBEsol": 0.198}, "agreement": "The methods agree on the sign. They span 0.013, or 7% of their mean size.", "lowest_site_near_the_fault": {"height_ang": 2.81, "segregation_energy_eV": {"r2SCAN": -0.063, "HSE06": -0.065, "PBEsol": -0.047}}, "sites": [{"height_ang": 0.31, "segregation_energy_eV": {"r2SCAN": 0.188, "HSE06": 0.185, "PBEsol": 0.198}, "r2SCAN": {"without_the_guest": {"stacking": "hexagonal", "neighbours_ang": "4 N at 1.887"}, "neighbours_ang": "3 N at 2.039, 1 N at 2.044", "move_off_the_site_ang": 0.05, "bader_charge_e": 2.3, "gap_on_a_mesh_that_misses_the_band_edges_eV": 4.18}}, {"height_ang": -2.19, "segregation_energy_eV": {"r2SCAN": 0.492, "HSE06": 0.484, "PBEsol": 0.478}, "r2SCAN": {"without_the_guest": {"stacking": "hexagonal", "neighbours_ang": "1 N at 1.884, 3 N at 1.890"}, "neighbours_ang": "1 N at 2.033, 3 N at 2.040", "move_off_the_site_ang": 0.01, "bader_charge_e": 2.3, "gap_on_a_mesh_that_misses_the_band_edges_eV": 3.86}}, {"height_ang": 2.81, "segregation_energy_eV": {"r2SCAN": -0.063, "HSE06": -0.065, "PBEsol": -0.047}, "r2SCAN": {"without_the_guest": {"stacking": "cubic", "neighbours_ang": "3 N at 1.887, 1 N at 1.895"}, "neighbours_ang": "3 N at 2.038, 1 N at 2.057", "move_off_the_site_ang": 0.05, "bader_charge_e": 2.3, "gap_on_a_mesh_that_misses_the_band_edges_eV": 4.17}}, {"height_ang": -4.71, "segregation_energy_eV": {"r2SCAN": 0.508}, "r2SCAN": {"without_the_guest": {"stacking": "cubic", "neighbours_ang": "4 N at 1.891"}, "neighbours_ang": "3 N at 2.039, 1 N at 2.045", "move_off_the_site_ang": 0.01, "bader_charge_e": 2.3, "gap_on_a_mesh_that_misses_the_band_edges_eV": 3.7}}, {"height_ang": -12.28, "segregation_energy_eV": {"r2SCAN": 0.516}, "r2SCAN": {"without_the_guest": {"stacking": "cubic", "neighbours_ang": "4 N at 1.891"}, "neighbours_ang": "3 N at 2.039, 1 N at 2.046", "move_off_the_site_ang": 0.0, "bader_charge_e": 2.3, "gap_on_a_mesh_that_misses_the_band_edges_eV": 3.68}}, {"height_ang": 12.9, "role": "the reference", "stands_at_eV": 0.0, "r2SCAN": {"without_the_guest": {"stacking": "cubic", "neighbours_ang": "4 N at 1.891"}, "neighbours_ang": "3 N at 2.039, 1 N at 2.045", "move_off_the_site_ang": 0.01, "bader_charge_e": 2.3, "gap_on_a_mesh_that_misses_the_band_edges_eV": 3.79}}], "clean_fault_r2SCAN": {"energy_mJ_per_m2": -166, "expansion_along_the_normal_ang": -0.045, "volume_for_each_site_ang3": 10.4}, "perfect_crystal_r2SCAN": {"space_group": "F-43m (216)", "unstrained_cell_to_which_the_indices_refer": {"a_ang": 4.368, "b_ang": 4.368, "c_ang": 4.368, "alpha": 90.0, "beta": 90.0, "gamma": 90.0}, "bulk_modulus_at_fixed_shape_and_sites_GPa": 212, "unstrained_gap_on_its_own_denser_mesh_eV": 3.94}, "structures_r2SCAN": {"about": "The atoms are those nearest the guest, in Å from it, with z along the fault's normal.", "cell_ang": [[9.265, -5.349, 0.0], [0.0, 10.698, 0.0], [0.0, 0.0, 27.693]], "at_a_height_of_0.31_ang": ["Zr 0.000 0.000 0.000", "N -1.681 -0.971 -0.623", "N 0.000 1.941 -0.623", "N 1.681 -0.971 -0.623", "N 0.001 0.000 2.044", "N 0.000 0.000 -3.016", "Al -1.591 -0.918 -2.513", "Al -0.001 1.836 -2.513", "Al 1.590 -0.918 -2.512", "Al -1.582 -2.733 0.052", "Al 1.583 -2.733 0.052", "Al -3.158 -0.004 0.052", "Al -1.575 2.737 0.052", "Al 1.576 2.737 0.053", "Al 3.158 -0.004 0.052", "Al -1.578 -0.912 2.611", "Al 0.001 1.823 2.611", "Al 1.580 -0.912 2.611"], "at_the_reference": ["Zr 0.000 0.000 0.000", "N -1.665 0.961 -0.678", "N 1.665 0.961 -0.678", "N 0.000 -1.923 -0.678", "N 0.000 0.000 2.045", "Al -1.577 2.732 0.004", "Al 1.577 2.732 0.004", "Al 3.155 0.000 0.004", "Al -1.578 -2.732 0.004", "Al 1.578 -2.732 0.004", "Al -3.155 0.000 0.004", "Al 1.577 0.910 -2.589", "Al 0.000 -1.822 -2.589", "Al -1.577 0.911 -2.589", "Al 0.000 1.826 2.588", "Al -1.581 -0.914 2.588", "Al 1.582 -0.914 2.588"]}, "run_times": ["r²SCAN relaxation of the perfect crystal, in VASP (2 atoms): 113 s on 16 vCPUs (Intel Xeon).", "r²SCAN relaxation of a fault, with single points of it and of the perfect crystal, in VASP, 2 runs (22 to 40 atoms): 637 to 1,898 s each on 32 vCPUs (AMD EPYC, Intel Xeon).", "a search of a guest's sites and forms on the learned potential PET-MAD (264 atoms): 387 s on 16 vCPUs (AMD EPYC).", "r²SCAN runs of the wide cell without a guest, in VASP, 2 runs (264 atoms): 1,163 to 8,122 s each on 32 vCPUs (AMD EPYC).", "r²SCAN relaxation and single point of a guest at one site, in VASP, 6 runs (264 atoms): 2,891 to 5,084 s each on 32 vCPUs (AMD EPYC, Intel Xeon).", "HSE06 single points on r²SCAN's structures, in VASP, 4 runs (264 atoms): 3,285 to 3,600 s each on 32 vCPUs (AMD EPYC).", "PBEsol search for the perfect crystal's volume, in VASP (2 atoms): 26 s on 16 vCPUs (AMD EPYC).", "PBEsol single points on r²SCAN's structures, in VASP, 4 runs (264 atoms): 351 to 478 s each on 32 vCPUs (AMD EPYC)."]}